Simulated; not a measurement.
{"material": "P-4m2 CdZnTe₂(001) [zincblende (100)] on Pn-3m Cu₂O(110)", "family": "junctions of semiconductors and insulators", "design": {"substrate": "Cu2O", "film": "CdZnTe2", "fit": 1}, "method": "One abrupt interface between two stoichiometric slabs in vacuum, at 0 K, with the film strained to the substrate. Indices are on the axes of each space group's standard setting. Each crystal was relaxed beforehand in r²SCAN+rVV10 in VASP. The learned potential PET-MAD ranked its faces and endings, and with D3 chose the arrangement, and but for magnetic metals and some other magnets set the film's thinning and inner displacements and each slab's far face, which DFT holds as they are. r²SCAN+rVV10 in our DFT code (PAW, 480 eV, dipole correction) relaxed up to 6 Å on each side of the interface, and the same atoms of each slab alone, for up to three pairs of endings. The values are those of the pair with the highest work of separation less the cost of its two cuts, which is the potential's less what the bare slabs gain in DFT. That pair's bare substrate is then looked up in a table, made once beforehand, of the slabs that this library's calculations relaxed for the same cut of that face. The lowest in the same cell and on the same k-mesh is taken, unless one on another mesh, or in a smaller cell that tiles this one, is clearly lower. Any with more paired anions is passed over. The table's slab is run as it stands, in this cell and on this k-mesh, and here it's 0.28 J/m² lower than the search's own. So the work of separation, the substrate's bare levels and the dipole are that slab's. The bare film is the search's own, and may not be its lowest. The field that carries the joined cell's band edges to the interface is still fitted with the search's own slab. Band edges are those of the unstrained bulk crystals in HSE06, plus any spin–orbit shift, lined up by the atoms' potentials in each slab's middle, and followed to the interface along any field there. The spin–orbit shifts of Cu₂O and CdZnTe₂ are from r²SCAN in VASP.", "check_against_measurements": {"summary": "The valence offsets were compared with published measurements on 103 pairs, whatever face was measured, and the conduction offsets on 40, many of them derived from measured gaps. They were 0.91 and 0.93 eV off (root mean square). Half of the valence offsets were within 0.38 eV, but 19 missed by over 1 eV, and the worst by 3.9 eV. Sorted afterwards, those with a face that is said to be made neutral by a partly filled plane, or with a warning of a field, did no better than predicting no change, and those with a gap of over 6 eV were about 1.2 eV off. The work and the dipole are unchecked. About a fifth of the library was added after this comparison: most of its magnets, ordered alloys and semimetals, every crystal of over 24 atoms, and those with Pr, Nd or a noble gas.", "properties": {"valence offset": {"bar": "missed, with a mean error in a change of 0.92 eV, against a bar of 0.35 and 1.76 for predicting no change", "least_change_taken_as_resolved": "0.95 eV"}, "conduction offset": {"bar": "missed, with a mean error in a change of 0.70 eV, against a bar of 0.35 and 1.42 for predicting no change", "least_change_taken_as_resolved": "0.95 eV"}}}, "warnings": ["Under this face, CdZnTe₂'s ordered cell has planes with unlike shares of Cd and Zn, where a random alloy's are alike. So its bare levels and the values belong to this ordering and ending, and needn't be the alloy's.", "CdZnTe₂ is a small ordered cell, which stands for a crystal whose mixed atoms are usually disordered. Its gap and band edges may differ from a random one's by a few tenths of an eV.", "Nothing tests how far the two crystals would react in time, or whether this interface could be grown. Other faces, endings or oxygen contents can give very different values."], "caution": "Some of these results are doubtful; see the notes after them.", "substrate": {"formula": "Cu2O", "space_group": "Pn-3m", "lattice_lengths_A": [4.24, 4.24, 4.24], "face": "(110)", "cells_in_the_ending": 1, "outer_planes_before_relaxing": "Cu, Cu₂O₂ at 1.5 Å, Cu₂ at 3.0 Å (the cut goes through a plane of Cu₂, and leaves it partly filled, with Cu)", "on_the_relaxed_bare_face": "each element's outermost atom lies at a depth of 0.0 Å for Cu and 0.3 Å for O", "hse06_gap_eV": 1.95, "r2scan_rvv10_gap_without_spin_orbit_coupling_eV": 0.79, "spin_orbit_coupling_included": true, "bare_ionisation_energy_eV": 5.38, "bare_electron_affinity_eV": 3.42}, "film": {"formula": "CdZnTe2", "space_group": "P-4m2", "lattice_lengths_A": [4.431, 4.431, 6.381], "face": "(001)", "cells_in_the_ending": 2, "outer_planes_before_relaxing": "Zn, Te₂ at 1.5 Å", "on_the_relaxed_bare_face": "each element's outermost atom lies at a depth of 0.0 Å for Zn, 0.0 Å for Te and 1.8 Å for Cd", "note": "The lattice lengths are the unstrained crystal's, and the bare levels the strained film's.", "hse06_gap_eV": 1.53, "r2scan_rvv10_gap_without_spin_orbit_coupling_eV": 1.36, "spin_orbit_coupling_included": true, "bare_ionisation_energy_eV": 5.17, "bare_electron_affinity_eV": 3.64}, "fit": "4 cells of CdZnTe₂(001) on 3 of Cu₂O(110), with [1-10] along [1-10], in 76.3 Å² and 208 atoms; the film is strained by +1.5% and −4.3% in the plane and +1.8% along its normal", "values": {"valence_offset_eV": null, "conduction_offset_eV": null, "work_of_separation_J_per_m2": null, "shortest_distance_across_A": null, "interface_dipole_eV": null, "alignment": null}, "standard_errors": {}, "definitions": {"valence_offset_eV": "The film's valence edge less the substrate's.", "conduction_offset_eV": "The film's conduction edge less the substrate's.", "work_of_separation_J_per_m2": "The energy to part the interface into two relaxed slabs, with the film still strained.", "shortest_distance_across_A": "The shortest distance between an atom of the substrate and one of the film.", "interface_dipole_eV": "How far joining raises the film's levels against the substrate's, from where a common vacuum level puts them."}, "search": ["Cu₂O ends, before relaxing and in one cell of its face, in Cu, Cu₂O₂ at 1.5 Å, Cu₂ at 3.0 Å (the cut goes through a plane of Cu₂, and leaves it partly filled, with Cu)", "CdZnTe₂(001) is made neutral by a partly filled outer plane, and ends, before relaxing and in 2 cells of its face, in Zn, Te₂ at 1.5 Å", "CdZnTe₂'s indices are on its ordered cell's axes, and its (001) is the (100) face of its parent zincblende"], "other_endings": [], "bonding": null, "structure": {"cell_A": [[0.0, 5.996, 0.0], [-12.719, 0.0, 0.0], [0.0, 0.0, 61.44]], "symbols": "Cu Cu Cu O O Cu Cu Cu Cu O O Cu Cu Cu Cu O O Cu Cu Cu Cu O O Cu Cu Cu Cu O O Cu Cu Cu Cu O O Cu Cu Cu Cu O O Cu Cu Cu Cu O O Cu Cu Cu Cu O O Cu Cu Cu Cu O O Cu Cu Cu Cu O O Cu Cu Cu Cu O O Cu Cu Cu Cu O O Cu Cu Cu Cu O O Cu Cu Cu Cu O O Cu Cu Cu Cu O O Cu Cu Cu Cu O O Cu Cu Cu Cu O O Cu Cu Cu Cu O O Cu Cu Cu Cu O O Cu Cu Cu Cu O O Cu Cu Cu Cu O O Cu Cu Cu Cu O O Cu Cu Cu Cu O O Cu Zn Te Te Cd Cd Te Te Zn Zn Te Te Cd Cd Te Te Zn Zn Te Te Cd Cd Te Te Zn Zn Te Te Cd Cd Te Te Zn Zn Te Te Cd Cd Te Te Zn Zn Te Te Cd Cd Te Te Zn Zn Te Te Cd Cd Te Te Zn Zn Te Te Cd Cd Te Te Zn", "substrate_atoms": 144, "positions_from_the_learned_potential_A": [[-6.66, 3.0, 6.87], [-5.12, 4.6, 7.69], [-5.12, 1.41, 7.68], [-8.43, 3.0, 7.52], [-6.23, 0.0, 7.55], [-7.34, 0.0, 9.0], [-7.56, 3.0, 9.19], [-5.24, 1.52, 10.54], [-5.24, 4.49, 10.54], [-8.43, 0.01, 10.5], [-6.33, 3.0, 10.57], [-7.42, 3.0, 12.02], [-7.42, 0.0, 12.02], [-5.3, 4.5, 13.52], [-5.3, 1.5, 13.52], [-8.48, 3.0, 13.52], [-6.36, 0.0, 13.52], [-7.42, 0.0, 15.02], [-7.42, 3.0, 15.02], [-5.3, 1.5, 16.52], [-5.3, 4.5, 16.52], [-8.48, 0.0, 16.52], [-6.36, 3.0, 16.52], [-7.42, 3.0, 18.02], [-7.42, 0.0, 18.02], [-5.3, 4.5, 19.52], [-5.3, 1.5, 19.52], [-8.48, 3.0, 19.52], [-6.36, 0.0, 19.52], [-7.42, 0.0, 21.02], [-7.42, 3.0, 21.02], [-5.3, 1.5, 22.52], [-5.3, 4.5, 22.52], [-8.48, 0.0, 22.52], [-6.36, 3.0, 22.52], [-7.42, 3.0, 24.01], [-7.42, 0.0, 24.01], [-5.26, 4.59, 25.51], [-5.28, 1.61, 25.49], [-8.48, 2.99, 25.5], [-6.32, 0.09, 25.47], [-7.51, 0.04, 26.86], [-7.49, 3.13, 27.03], [-5.45, 1.8, 28.25], [-5.51, 4.8, 28.3], [-8.62, 5.95, 28.32], [-6.53, 3.3, 28.6], [-7.34, 0.51, 29.59], [-2.42, 3.0, 6.87], [-0.88, 4.6, 7.69], [-0.88, 1.41, 7.68], [-4.19, 3.0, 7.52], [-1.99, 0.0, 7.55], [-3.1, 0.0, 9.0], [-3.32, 3.0, 9.19], [-1.0, 1.52, 10.54], [-1.0, 4.49, 10.54], [-4.19, 0.01, 10.5], [-2.09, 3.0, 10.57], [-3.18, 3.0, 12.02], [-3.18, 0.0, 12.02], [-1.06, 4.5, 13.52], [-1.06, 1.5, 13.52], [-4.24, 3.0, 13.52], [-2.12, 0.0, 13.52], [-3.18, 0.0, 15.02], [-3.18, 3.0, 15.02], [-1.06, 1.5, 16.52], [-1.06, 4.5, 16.52], [-4.24, 0.0, 16.52], [-2.12, 3.0, 16.52], [-3.18, 3.0, 18.02], [-3.18, 0.0, 18.02], [-1.06, 4.5, 19.52], [-1.06, 1.5, 19.52], [-4.24, 3.0, 19.52], [-2.12, 0.0, 19.52], [-3.18, 0.0, 21.02], [-3.18, 3.0, 21.02], [-1.06, 1.5, 22.52], [-1.06, 4.5, 22.52], [-4.24, 0.0, 22.52], [-2.12, 3.0, 22.52], [-3.18, 3.0, 24.01], [-3.18, 0.0, 24.01], [-1.08, 4.43, 25.49], [-1.05, 1.41, 25.47], [-4.21, 3.09, 25.54], [-2.13, 5.93, 25.51], [-3.22, 0.06, 27.0], [-3.2, 2.98, 27.08], [-1.04, 1.29, 28.18], [-1.01, 4.3, 28.24], [-4.39, 0.28, 28.38], [-2.07, 2.81, 28.52], [-4.91, 0.22, 30.32], [-10.9, 3.0, 6.87], [-9.35, 4.6, 7.69], [-9.36, 1.41, 7.68], [-12.67, 3.0, 7.52], [-10.47, 0.0, 7.55], [-11.58, 0.0, 9.0], [-11.8, 3.0, 9.19], [-9.48, 1.52, 10.54], [-9.48, 4.49, 10.54], [-12.67, 0.01, 10.5], [-10.57, 3.0, 10.57], [-11.66, 3.0, 12.02], [-11.66, 0.0, 12.02], [-9.54, 4.5, 13.52], [-9.54, 1.5, 13.52], [0.0, 3.0, 13.52], [-10.6, 0.0, 13.52], [-11.66, 0.0, 15.02], [-11.66, 3.0, 15.02], [-9.54, 1.5, 16.52], [-9.54, 4.5, 16.52], [0.0, 0.0, 16.52], [-10.6, 3.0, 16.52], [-11.66, 3.0, 18.02], [-11.66, 0.0, 18.02], [-9.54, 4.5, 19.52], [-9.54, 1.5, 19.52], [0.0, 3.0, 19.52], [-10.6, 0.0, 19.52], [-11.66, 0.0, 21.02], [-11.66, 3.0, 21.02], [-9.54, 1.5, 22.52], [-9.54, 4.5, 22.52], [0.0, 0.0, 22.52], [-10.6, 3.0, 22.52], [-11.66, 3.0, 24.01], [-11.66, 0.0, 24.01], [-9.53, 4.49, 25.46], [-9.53, 1.48, 25.47], [-0.02, 2.93, 25.48], [-10.59, 5.98, 25.49], [-11.66, 5.89, 26.98], [-11.71, 2.88, 27.01], [-9.67, 1.47, 28.4], [-9.7, 4.41, 28.33], [-12.7, 5.79, 28.46], [-10.74, 2.91, 28.53], [-11.38, 5.78, 29.91], [-11.3, 0.02, 54.57], [-9.54, 1.71, 54.55], [-6.7, 4.32, 54.56], [-11.3, 3.01, 52.73], [-8.12, 0.01, 52.76], [-6.53, 1.49, 50.97], [-9.71, 4.52, 50.97], [-11.3, 0.01, 49.5], [-8.12, 3.01, 49.5], [-9.71, 1.51, 48.01], [-6.53, 4.51, 48.01], [-11.3, 3.01, 46.25], [-8.12, 0.01, 46.25], [-6.53, 1.51, 44.49], [-9.71, 4.51, 44.49], [-11.3, 0.01, 43.0], [-8.12, 3.01, 43.0], [-9.71, 1.51, 41.52], [-6.53, 4.51, 41.52], [-11.3, 3.01, 39.76], [-8.12, 0.01, 39.76], [-6.53, 1.51, 38.0], [-9.71, 4.51, 38.0], [-11.3, 0.01, 36.51], [-8.12, 3.01, 36.51], [-9.74, 1.54, 35.02], [-6.56, 4.53, 35.02], [-11.25, 3.05, 33.18], [-8.23, 5.97, 33.29], [-6.51, 1.56, 31.7], [-9.7, 4.57, 31.35], [-7.91, 3.13, 30.0], [-4.94, 0.02, 54.57], [-3.18, 1.71, 54.55], [-0.34, 4.32, 54.56], [-4.94, 3.01, 52.73], [-1.76, 0.01, 52.76], [-0.17, 1.49, 50.97], [-3.35, 4.52, 50.97], [-4.94, 0.01, 49.5], [-1.76, 3.01, 49.5], [-3.35, 1.51, 48.01], [-0.17, 4.51, 48.01], [-4.94, 3.01, 46.25], [-1.76, 0.01, 46.25], [-0.17, 1.51, 44.49], [-3.35, 4.51, 44.49], [-4.94, 0.01, 43.0], [-1.76, 3.01, 43.0], [-3.35, 1.51, 41.52], [-0.17, 4.51, 41.52], [-4.94, 3.01, 39.76], [-1.76, 0.01, 39.76], [-0.17, 1.51, 38.0], [-3.35, 4.51, 38.0], [-4.94, 0.01, 36.51], [-1.76, 3.01, 36.51], [-3.31, 1.47, 35.03], [-0.13, 4.48, 35.01], [-4.76, 3.17, 33.41], [-1.61, 0.08, 33.27], [-0.03, 1.46, 31.44], [-3.36, 4.66, 31.56], [-1.86, 2.95, 30.44]], "relaxed_positions_A": [[-6.66, 3.0, 6.87], [-5.12, 4.6, 7.69], [-5.12, 1.41, 7.68], [-8.43, 3.0, 7.52], [-6.23, 0.0, 7.55], [-7.34, 0.0, 9.0], [-7.56, 3.0, 9.19], [-5.24, 1.52, 10.54], [-5.24, 4.49, 10.54], [-8.43, 0.01, 10.5], [-6.33, 3.0, 10.57], [-7.42, 3.0, 12.02], [-7.42, 0.0, 12.02], [-5.3, 4.5, 13.52], [-5.3, 1.5, 13.52], [-8.48, 3.0, 13.52], [-6.36, 0.0, 13.52], [-7.42, 0.0, 15.02], [-7.42, 3.0, 15.02], [-5.3, 1.5, 16.52], [-5.3, 4.5, 16.52], [-8.48, 0.0, 16.52], [-6.36, 3.0, 16.52], [-7.42, 3.0, 18.02], [-7.42, 0.0, 18.02], [-5.3, 4.5, 19.52], [-5.3, 1.5, 19.52], [-8.48, 3.0, 19.52], [-6.36, 0.0, 19.52], [-7.42, 0.0, 21.02], [-7.42, 3.0, 21.02], [-5.3, 1.5, 22.52], [-5.3, 4.5, 22.52], [-8.48, 0.0, 22.52], [-6.36, 3.0, 22.52], [-7.42, 3.0, 24.01], [-7.42, 0.0, 24.01], [-5.27, 4.58, 25.51], [-5.29, 1.61, 25.5], [-8.47, 2.98, 25.5], [-6.32, 0.09, 25.47], [-7.51, 0.04, 26.88], [-7.47, 3.14, 27.03], [-5.46, 1.8, 28.28], [-5.52, 4.81, 28.34], [-8.63, 5.93, 28.33], [-6.54, 3.3, 28.62], [-7.32, 0.48, 29.59], [-2.42, 3.0, 6.87], [-0.88, 4.6, 7.69], [-0.88, 1.41, 7.68], [-4.19, 3.0, 7.52], [-1.99, 0.0, 7.55], [-3.1, 0.0, 9.0], [-3.32, 3.0, 9.19], [-1.0, 1.52, 10.54], [-1.0, 4.49, 10.54], [-4.19, 0.01, 10.5], [-2.09, 3.0, 10.57], [-3.18, 3.0, 12.02], [-3.18, 0.0, 12.02], [-1.06, 4.5, 13.52], [-1.06, 1.5, 13.52], [-4.24, 3.0, 13.52], [-2.12, 0.0, 13.52], [-3.18, 0.0, 15.02], [-3.18, 3.0, 15.02], [-1.06, 1.5, 16.52], [-1.06, 4.5, 16.52], [-4.24, 0.0, 16.52], [-2.12, 3.0, 16.52], [-3.18, 3.0, 18.02], [-3.18, 0.0, 18.02], [-1.06, 4.5, 19.52], [-1.06, 1.5, 19.52], [-4.24, 3.0, 19.52], [-2.12, 0.0, 19.52], [-3.18, 0.0, 21.02], [-3.18, 3.0, 21.02], [-1.06, 1.5, 22.52], [-1.06, 4.5, 22.52], [-4.24, 0.0, 22.52], [-2.12, 3.0, 22.52], [-3.18, 3.0, 24.01], [-3.18, 0.0, 24.01], [-1.07, 4.42, 25.5], [-1.06, 1.42, 25.49], [-4.2, 3.09, 25.54], [-2.14, 5.92, 25.52], [-3.23, 0.05, 27.01], [-3.19, 3.0, 27.08], [-1.04, 1.28, 28.21], [-1.01, 4.3, 28.28], [-4.39, 0.28, 28.4], [-2.07, 2.81, 28.52], [-4.94, 0.25, 30.33], [-10.9, 3.0, 6.87], [-9.35, 4.6, 7.69], [-9.36, 1.41, 7.68], [-12.67, 3.0, 7.52], [-10.47, 0.0, 7.55], [-11.58, 0.0, 9.0], [-11.8, 3.0, 9.19], [-9.48, 1.52, 10.54], [-9.48, 4.49, 10.54], [-12.67, 0.01, 10.5], [-10.57, 3.0, 10.57], [-11.66, 3.0, 12.02], [-11.66, 0.0, 12.02], [-9.54, 4.5, 13.52], [-9.54, 1.5, 13.52], [0.0, 3.0, 13.52], [-10.6, 0.0, 13.52], [-11.66, 0.0, 15.02], [-11.66, 3.0, 15.02], [-9.54, 1.5, 16.52], [-9.54, 4.5, 16.52], [0.0, 0.0, 16.52], [-10.6, 3.0, 16.52], [-11.66, 3.0, 18.02], [-11.66, 0.0, 18.02], [-9.54, 4.5, 19.52], [-9.54, 1.5, 19.52], [0.0, 3.0, 19.52], [-10.6, 0.0, 19.52], [-11.66, 0.0, 21.02], [-11.66, 3.0, 21.02], [-9.54, 1.5, 22.52], [-9.54, 4.5, 22.52], [0.0, 0.0, 22.52], [-10.6, 3.0, 22.52], [-11.66, 3.0, 24.01], [-11.66, 0.0, 24.01], [-9.54, 4.47, 25.47], [-9.54, 1.48, 25.48], [-0.01, 2.93, 25.49], [-10.59, 5.98, 25.49], [-11.66, 5.87, 26.98], [-11.69, 2.87, 27.02], [-9.65, 1.46, 28.45], [-9.7, 4.38, 28.32], [-12.69, 5.79, 28.48], [-10.74, 2.88, 28.57], [-11.39, 5.8, 29.94], [-11.29, 0.04, 54.58], [-9.53, 1.73, 54.57], [-6.69, 4.33, 54.57], [-11.29, 3.03, 52.74], [-8.11, 0.03, 52.77], [-6.52, 1.51, 50.98], [-9.7, 4.54, 50.98], [-11.29, 0.03, 49.51], [-8.11, 3.02, 49.51], [-9.7, 1.52, 48.02], [-6.52, 4.52, 48.02], [-11.29, 3.02, 46.26], [-8.11, 0.03, 46.26], [-6.52, 1.52, 44.5], [-9.7, 4.52, 44.5], [-11.29, 0.03, 43.02], [-8.11, 3.02, 43.02], [-9.7, 1.52, 41.53], [-6.52, 4.52, 41.53], [-11.29, 3.02, 39.77], [-8.11, 0.03, 39.77], [-6.52, 1.52, 38.01], [-9.7, 4.52, 38.01], [-11.29, 0.03, 36.52], [-8.11, 3.02, 36.52], [-9.73, 1.55, 35.03], [-6.54, 4.54, 35.03], [-11.24, 3.08, 33.2], [-8.22, 5.97, 33.3], [-6.55, 1.6, 31.7], [-9.69, 4.58, 31.35], [-8.02, 3.05, 29.94], [-4.93, 0.04, 54.58], [-3.17, 1.73, 54.57], [-0.33, 4.33, 54.57], [-4.93, 3.03, 52.74], [-1.75, 0.03, 52.77], [-0.16, 1.51, 50.98], [-3.34, 4.54, 50.98], [-4.93, 0.03, 49.51], [-1.75, 3.02, 49.51], [-3.34, 1.52, 48.02], [-0.16, 4.52, 48.02], [-4.93, 3.02, 46.26], [-1.75, 0.03, 46.26], [-0.16, 1.52, 44.5], [-3.34, 4.52, 44.5], [-4.93, 0.03, 43.02], [-1.75, 3.02, 43.02], [-3.34, 1.52, 41.53], [-0.16, 4.52, 41.53], [-4.93, 3.02, 39.77], [-1.75, 0.03, 39.77], [-0.16, 1.52, 38.01], [-3.34, 4.52, 38.01], [-4.93, 0.03, 36.52], [-1.75, 3.02, 36.52], [-3.3, 1.49, 35.04], [-0.12, 4.5, 35.03], [-4.77, 3.17, 33.39], [-1.61, 0.09, 33.28], [-0.03, 1.49, 31.46], [-3.36, 4.69, 31.57], [-1.83, 3.0, 30.44]], "largest_force_eV_per_A": 0.016}, "notes_on_the_results": {"warnings": ["Cu₂O's bare levels, and so the dipole, are those of its partly filled plane, and may be far from a real surface's. So may the line-up, where the crystals hardly bond.", "CdZnTe₂'s bare levels, and so the dipole, are those of its partly filled plane, and may be far from a real surface's. So may the line-up, where the crystals hardly bond.", "The joined cell has rearranged, moving an atom of Cu in Cu₂O by 1.8 Å, and another search could end elsewhere.", "Alone, the slab of Cu₂O has rearranged, moving an atom of Cu by 2.0 Å. Its bare levels are that slab's, and the work is measured against it.", "Alone, the slab of CdZnTe₂ has rearranged, moving an atom of Zn by 1.4 Å. Its bare levels are that slab's, and the work is measured against it.", "The method joins the film to the table's slab again only where under 0.5 J/m² of work is left, so this joined cell is the search's own, and may not be the lowest. A lower one would have a higher work, and could have another line-up and dipole.", "The comparison with measurements had each search's own bare slabs and joined cell, so it doesn't test a work that is found this way."], "why_null": "Values of valence_offset_eV, conduction_offset_eV, work_of_separation_J_per_m2, shortest_distance_across_A, interface_dipole_eV, alignment and bonding that aren't known to be sound are left out."}, "run_times": ["structure search with the learned potential PET-MAD and D3 (208 atoms): 447 s on 16 vCPUs (AMD EPYC).", "r²SCAN+rVV10 potentials and edges of a bulk crystal in our DFT code, 2 runs (4 to 6 atoms): 5 to 6 s each on 16 vCPUs (AMD EPYC).", "HSE06 band edges of a bulk crystal in our DFT code, 2 runs (4 to 6 atoms): 8 to 9 s each on 16 vCPUs (AMD EPYC).", "r²SCAN+rVV10 relaxation of a slab in our DFT code, 3 runs (64 to 208 atoms): 229 to 1,406 s each on 16 vCPUs (AMD EPYC, Intel Xeon).", "r²SCAN+rVV10 single point of a slab in our DFT code, 3 runs (64 to 208 atoms): 88 to 617 s each on 16 vCPUs (AMD EPYC).", "r²SCAN+rVV10 single point of the table's slab in our DFT code (144 atoms): 247 s on 16 vCPUs (AMD EPYC).", "HSE06 band edges of Cu₂O, at listed points and over the zone, in our DFT code (6 atoms): 9 s on 16 vCPUs (AMD EPYC).", "HSE06 band edges of CdZnTe₂, at listed points and over the zone, in our DFT code (4 atoms): 14 s on 16 vCPUs (Intel Xeon)."]}